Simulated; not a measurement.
{"property": "segregation of a dopant, solute or vacancy to a planar fault", "host": "Cu", "host_structure": "fcc", "fault": "extrinsic stacking fault on (1 1 1)", "guest": "interstitial H", "series": ["Interstitials at the extrinsic stacking fault on (1 1 1) in fcc Cu"], "definition": "A segregation energy is that of the cell with the guest at a site, less that with it at the reference, 11.4 Å from the fault's middle. A negative one means that the fault binds the guest.", "method": "r²SCAN, with plane waves and PAW, in a fixed periodic cell of 156 sites, in which the faults lie 27 Å apart and the guest 8.8 Å from its images. The learned potential PET-MAD, which knows no charge, relaxed 12 starts, in the empty spheres near the fault and far from it. r²SCAN relaxed every atom from 6 starts, among them the potential's lowest forms, keeping each start's symmetry. The plane waves faded out smoothly about a cutoff of 510 eV, with Gaussian smearing of 0.2 eV, and energies are taken to zero width. It was relaxed on 4×4×1 k-points, and its energy is on 7×7×2. The DFT code's search for lower electronic states ran on each final structure, on the coarser mesh, and included magnetic ones. PBEsol and RPBE repeated the main sites as single points on r²SCAN's structures, at 480 and 480 eV. The structures were scaled by 0.997 for PBEsol and 1.027 for RPBE, which brings the pure host to that functional's own volume. There is no spin–orbit coupling, and no vibration or temperature. Neighbours are listed out to 3.08 Å, or to 1.22 times the nearest one's distance if that is more.", "known_errors": "These segregation energies haven't been checked against measurements. Wider or longer cells, or denser k-meshes, moved the energies of ten substitutional solutes in nonmagnetic elemental metals by 0.005 eV (5%) on average, and at most by 0.02. Larger cells weren't tried in compounds. A search with three times the starts and no symmetry changed one of 13 cases drawn at random, none of them an interstitial, by over 0.01 eV. That was Ni in TiN, by 0.06, which can leave its site in several directions. A metal's expansion is an estimate, corrected by the finer mesh's stress and a guessed stiffness, and can differ by 0.05 Å from its relaxed structure's.", "segregation_energy_on_the_lowest_site_found_in_the_fault's_own_layers_eV": {"r2SCAN": -0.036, "PBEsol": -0.036, "RPBE": -0.024}, "agreement": "The methods agree on the sign. They span 0.012, or 37% of their mean size.", "sites": [{"height_ang": 1.04, "segregation_energy_eV": {"r2SCAN": -0.036, "PBEsol": -0.036, "RPBE": -0.024}, "r2SCAN": {"neighbours_ang": "3 Cu at 1.824, 3 Cu at 1.832", "bader_charge_e": -0.28, "segregation_on_the_coarser_mesh_eV": -0.017}}, {"height_ang": 1.55, "segregation_energy_eV": {"r2SCAN": 0.194}, "r2SCAN": {"neighbours_ang": "3 Cu at 1.638, 1 Cu at 1.646, 1 Cu at 2.609, 3 Cu at 2.977, 6 Cu at 2.985", "bader_charge_e": -0.3, "segregation_on_the_coarser_mesh_eV": 0.202}}, {"height_ang": -2.59, "segregation_energy_eV": {"r2SCAN": 0.192}, "r2SCAN": {"neighbours_ang": "3 Cu at 1.638, 1 Cu at 1.646, 1 Cu at 2.610, 3 Cu at 2.978, 6 Cu at 2.984", "bader_charge_e": -0.3, "segregation_on_the_coarser_mesh_eV": 0.204}}, {"height_ang": -3.09, "segregation_energy_eV": {"r2SCAN": -0.028}, "r2SCAN": {"neighbours_ang": "3 Cu at 1.824, 3 Cu at 1.833", "bader_charge_e": -0.28, "segregation_on_the_coarser_mesh_eV": -0.023}}, {"height_ang": -11.36, "role": "the reference", "stands_at_eV": 0.0, "r2SCAN": {"neighbours_ang": "6 Cu at 1.827", "bader_charge_e": -0.28}}, {"height_ang": -11.87, "segregation_energy_eV": {"r2SCAN": 0.207}, "r2SCAN": {"neighbours_ang": "4 Cu at 1.639, 3 Cu at 2.976, 6 Cu at 2.981, 3 Cu at 2.993", "bader_charge_e": -0.3, "segregation_on_the_coarser_mesh_eV": 0.206}}], "relaxation_volume_at_the_reference_from_the_cell's_pressure_r2SCAN_ang3": 2.8, "clean_fault_r2SCAN": {"energy_mJ_per_m2": 52.7, "expansion_along_the_normal_ang": 0.01, "volume_for_each_site_ang3": 11.43}, "perfect_crystal_r2SCAN": {"space_group": "Fm-3m (225)", "unstrained_cell_to_which_the_indices_refer": {"a_ang": 3.576, "b_ang": 3.576, "c_ang": 3.576, "alpha": 90.0, "beta": 90.0, "gamma": 90.0}, "bulk_modulus_at_fixed_shape_and_sites_GPa": 162}, "structures_r2SCAN": {"about": "The atoms are those nearest the guest, in Å from it, with z along the fault's normal.", "cell_ang": [[7.585, -4.379, 0.0], [0.0, 8.759, 0.0], [0.0, 0.0, 26.848]], "at_a_height_of_1.04_ang": ["H 0.000 0.000 0.000", "Cu -1.293 -0.746 1.047", "Cu 0.000 1.493 1.047", "Cu 1.293 -0.746 1.047", "Cu 1.290 0.745 -1.067", "Cu 0.000 -1.490 -1.067", "Cu -1.290 0.745 -1.067", "Cu 2.542 1.468 1.031", "Cu 0.000 -2.936 1.031", "Cu -2.542 1.468 1.031", "Cu -2.543 -1.468 -1.051", "Cu 2.543 -1.468 -1.051", "Cu 0.000 2.937 -1.051", "Cu 0.000 0.000 -3.132", "Cu 1.266 0.731 3.105", "Cu 0.000 -1.462 3.105", "Cu -1.266 0.731 3.105", "Cu -1.268 3.648 1.025", "Cu 2.525 -2.922 1.025", "Cu 2.524 2.922 -1.045", "Cu 3.792 0.725 -1.045", "Cu -1.268 -3.647 -1.045", "Cu 1.268 -3.647 -1.045", "Cu -3.792 0.725 -1.045", "Cu -2.524 2.922 -1.045", "Cu 1.261 2.192 -3.118", "Cu 2.529 -0.004 -3.118", "Cu -1.268 -2.188 -3.118", "Cu 1.268 -2.188 -3.118", "Cu -2.529 -0.004 -3.118"], "at_the_reference": ["H 0.000 0.000 0.000", "Cu -1.291 -0.745 -1.057", "Cu 0.000 1.491 -1.057", "Cu 1.291 -0.745 -1.057", "Cu 1.291 0.745 1.058", "Cu 0.000 -1.490 1.058", "Cu -1.291 0.745 1.058", "Cu 2.543 1.468 -1.039", "Cu -2.543 -1.468 1.040", "Cu 0.000 -2.937 -1.039", "Cu 2.543 -1.468 1.040", "Cu -2.543 1.468 -1.039", "Cu 0.000 2.936 1.040", "Cu 0.000 0.000 3.121", "Cu 0.000 0.000 -3.121", "Cu -1.268 3.647 -1.034", "Cu 2.524 -2.922 -1.034", "Cu 1.268 -3.647 1.035", "Cu -2.524 2.922 1.035", "Cu 1.261 2.192 3.106", "Cu 1.268 2.188 -3.105", "Cu 2.529 -0.004 3.106", "Cu 2.529 0.004 -3.105", "Cu -1.268 -2.188 3.106", "Cu -1.261 -2.192 -3.105", "Cu 1.268 -2.188 3.106", "Cu 1.261 -2.192 -3.105", "Cu -2.529 -0.004 3.106", "Cu -2.529 0.004 -3.105", "Cu -1.261 2.192 3.106"]}, "run_times": ["r²SCAN relaxation of the perfect crystal, in the DFT code (1 atoms): 12 s on 8 vCPUs (AMD EPYC).", "r²SCAN relaxation of a fault, with single points of it and of the perfect crystal, in the DFT code (13 atoms): 270 s on 16 vCPUs (AMD EPYC).", "a search of a guest's sites and forms on the learned potential PET-MAD (156 atoms): 25 s on 16 vCPUs (Intel Xeon).", "r²SCAN runs of the wide cell without a guest, in the DFT code, 2 runs (156 atoms): 261 to 492 s each on 16 vCPUs (AMD EPYC 9755, Intel Xeon).", "r²SCAN relaxation and single point of a guest at one site, in the DFT code, 6 runs (157 atoms): 1,871 to 4,090 s each on 16 vCPUs (AMD EPYC 9755, Intel Xeon, Intel Xeon 6975P-C).", "PBEsol search for the perfect crystal's volume, in the DFT code (1 atoms): 4 s on 8 vCPUs (AMD EPYC).", "PBEsol single points on r²SCAN's structures, in the DFT code, 2 runs (157 atoms): 561 to 2,246 s each on 16 vCPUs (Intel Xeon, Intel Xeon 6975P-C).", "RPBE search for the perfect crystal's volume, in the DFT code (1 atoms): 6 s on 8 vCPUs (AMD EPYC).", "RPBE single points on r²SCAN's structures, in the DFT code, 2 runs (157 atoms): 609 to 1,078 s each on 16 vCPUs (AMD EPYC 9755, Intel Xeon 6975P-C)."]}